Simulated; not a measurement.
{"material": "Pm-3m TmAu(110) on P3₁21 GaAsO₄(01-12)", "family": "metals on semiconductors and insulators", "design": {"substrate": "GaAsO4", "film": "TmAu", "fit": 1}, "method": "One abrupt interface between two stoichiometric slabs in vacuum, at 0 K, with the film strained to the substrate. Indices are on the axes of each space group's standard setting. Each crystal was relaxed beforehand in r²SCAN+rVV10 in VASP. The learned potential PET-MAD ranked its faces and endings, and with D3 chose the arrangement, and but for magnetic metals and some other magnets set the film's thinning and inner displacements and each slab's far face, which DFT holds as they are. r²SCAN+rVV10 in our DFT code (PAW, 480 eV, dipole correction) relaxed up to 6 Å on each side of the interface, and the same atoms of each slab alone, for up to three pairs of endings. The values are those of the pair with the highest work of separation less the cost of its two cuts, which is the potential's less what the bare slabs gain in DFT. That pair's bare substrate is then looked up in a table, made once beforehand, of the slabs that this library's calculations relaxed for the same cut of that face. The lowest in the same cell and on the same k-mesh is taken, unless one on another mesh, or in a smaller cell that tiles this one, is clearly lower. Any with more paired anions is passed over. The table's slab is run as it stands, in this cell and on this k-mesh, and here it's 0.13 J/m² lower than the search's own. So the work of separation, the substrate's bare levels and the dipole are that slab's. The bare film is the search's own, and may not be its lowest. The field that carries the joined cell's band edges to the interface is still fitted with the search's own slab. Band edges are those of the unstrained bulk crystals in HSE06, plus any spin–orbit shift, lined up by the atoms' potentials in each slab's middle, and followed to the interface along any field there. The spin–orbit shifts of GaAsO₄ are from r²SCAN in VASP.", "check_against_measurements": {"summary": "The barriers were compared with published measurements on 249 pairs, whatever face was measured and with a pair's two barriers related by its measured gap, and were 0.45 eV off for electrons and 0.53 for holes (root mean square), with the largest misses on wide gaps. Their differences between two substrates under one metal beat predicting none, though for electrons only narrowly without the gaps of over 5 eV, but those between two metals on one substrate didn't: they were 0.44 eV off against 0.38, though 70% of those measured at 0.2 eV or more had the right sign. The works were compared with those of 62 pairs, mostly from liquid drops on ceramics or glass and then raised by 28% (the median by which the solid metals' calculated surface energies exceed their liquids' measured surface tensions), and were 0.76 J/m² too high on average, most of all on nitrides, SiC and diamond, and their differences were worse than predicting none (1.04 against 0.54 J/m²). The dipole is unchecked. Where two metals' barriers were calculated to differ by 0.65 eV or more, the measured difference was typically a third of that, so a ranking of metals is the calculation's, and may not hold in real contacts. The 25 electron barriers that were calculated at 0.6 eV or less, with 1.5 eV or more for holes, were 0.5 eV too low on average. About a fifth of the library was added after this comparison: most of its magnets, ordered alloys and semimetals, every crystal of over 24 atoms, and those with Pr, Nd or a noble gas. Eleven electron barriers with those metals, seven of them Cr's, were then 0.77 eV off, or 0.43 without Cr on BN, which was 2.2 eV too low. Three more were stopped unfinished.", "properties": {"electron barrier": {"bar": "missed, with an error in a change of substrate of 0.63 eV, against a bar of 0.40 and 1.31 for predicting no change", "least_change_taken_as_resolved": "0.65 eV"}, "hole barrier": {"bar": "missed, with an error in a change of substrate of 0.80 eV, against a bar of 0.40 and 1.71 for predicting no change", "least_change_taken_as_resolved": "0.8 eV"}}, "failed": {"a barrier's change between two metals on one substrate": "an error of 0.44 eV, against a bar of 0.40 and 0.38 for predicting no change", "work of separation": "an error in a change of 1.04 J/m², against a bar of 0.45 and 0.54 for predicting no change"}}, "known_limit": "Against measurements of liquid metals on crystals with a gap, this method's works of separation did worse than predicting no change. They are those of ideal, clean faces, and can be many times the measured ones, above all on diamond, SiC and nitrides. Where our DFT code holds a lanthanide's 4f shell in the core, it uses pslibrary's PAW files with an added f projector. That projector was set by agreement with VASP, so a repeat in VASP isn't wholly independent.", "warnings": ["The 4f electrons of Tm are held in the core, as for a trivalent atom, by pslibrary's PAW files with an added f projector that was set by agreement with VASP.", "Nothing tests how far the two crystals would react in time, or whether this interface could be grown. Other faces, endings or oxygen contents can give very different values."], "caution": "Some of these results are doubtful; see the notes after them.", "substrate": {"formula": "GaAsO4", "space_group": "P3_121", "lattice_lengths_A": [4.926, 4.926, 11.423], "face": "(01-12)", "cells_in_the_ending": 1, "outer_planes_before_relaxing": "O, O at 0.7 Å, GaAsO₂ at 1.5 Å, GaAsO₄ at 2.0 Å", "on_the_relaxed_bare_face": "each element's outermost atom lies at a depth of 0.0 Å for O, 1.1 Å for As and 1.3 Å for Ga", "hse06_gap_eV": 5.31, "r2scan_rvv10_gap_without_spin_orbit_coupling_eV": 4.0, "spin_orbit_coupling_included": true, "bare_ionisation_energy_eV": 9.49, "bare_electron_affinity_eV": 4.18}, "film": {"formula": "TmAu", "space_group": "Pm-3m", "lattice_lengths_A": [3.51, 3.51, 3.51], "face": "(110)", "cells_in_the_ending": 1, "outer_planes_before_relaxing": "TmAu, TmAu at 2.5 Å", "on_the_relaxed_bare_face": "each element's outermost atom lies at a depth of 0.0 Å for Tm and 0.2 Å for Au", "note": "The lattice lengths are the unstrained crystal's, and the bare levels the strained film's.", "bare_work_function_eV": 3.59}, "fit": "4 cells of TmAu(110) on 1 of GaAsO₄(01-12), with [1-10] along [2-1-10], in 70.2 Å² and 148 atoms; the film is strained by +1.6% and −0.8% in the plane and −0.4% along its normal", "values": {"electron_barrier_eV": 0.64, "hole_barrier_eV": 4.67, "work_of_separation_J_per_m2": null, "shortest_distance_across_A": 2.05, "interface_dipole_eV": -1.23}, "standard_errors": {}, "definitions": {"electron_barrier_eV": "The substrate's conduction edge less the Fermi level.", "hole_barrier_eV": "The Fermi level less the substrate's valence edge.", "work_of_separation_J_per_m2": "The energy to part the interface into two relaxed slabs, with the film still strained.", "shortest_distance_across_A": "The shortest distance between an atom of the substrate and one of the film.", "interface_dipole_eV": "How far joining raises the film's levels against the substrate's, from where a common vacuum level puts them."}, "search": ["GaAsO₄ ends, before relaxing and in one cell of its face, in O, O at 0.7 Å, GaAsO₂ at 1.5 Å, GaAsO₄ at 2.0 Å", "TmAu ends, before relaxing and in one cell of its face, in TmAu, TmAu at 2.5 Å", "the potential has no spin, and was given Y in place of Tm"], "other_endings": [], "bonding": "shortest distance across 2.05 Å (Tm–O, the film's atom first); contacts within 1.17 times their covalent radii and 0.7 Å of both atoms' shortest: Tm–O 14.2 per nm² at 2.05–2.39 Å, Au–Ga 2.8 per nm² at 2.51–2.72 Å", "structure": {"cell_A": [[4.926, 0.0, 0.0], [0.0, 14.257, 0.0], [0.0, 0.0, 46.08]], "symbols": "O O O O Ga As O O Ga As O O As Ga O O O O O O O O Ga As O O Ga As O O As Ga O O O O O O O O Ga As O O Ga As O O As Ga O O O O O O O O Ga As O O Ga As O O As Ga O O O O O O O O Ga As O O Ga As O O As Ga O O O O O O O O Ga As O O Ga As O O As Ga O O O O Tm Au Tm Au Tm Au Tm Au Tm Au Tm Au Tm Au Tm Au Tm Au Tm Au Tm Au Tm Au Tm Au Tm Au Tm Au Tm Au Tm Au Tm Au Tm Au Tm Au", "substrate_atoms": 108, "positions_from_the_learned_potential_A": [[4.35, 3.03, 7.33], [3.5, 9.54, 7.13], [4.26, 0.21, 7.87], [1.82, 7.43, 7.83], [1.28, 11.44, 9.15], [3.61, 4.11, 8.44], [4.35, 5.61, 8.47], [2.09, 12.9, 8.44], [4.75, 1.78, 8.68], [2.76, 8.75, 8.32], [1.97, 4.44, 8.31], [4.47, 11.76, 8.76], [3.69, 13.23, 8.85], [1.18, 6.07, 8.79], [1.65, 9.73, 9.26], [3.79, 2.99, 9.75], [3.76, 8.21, 9.63], [1.17, 1.3, 9.86], [3.82, 13.8, 10.45], [1.32, 6.55, 10.57], [1.69, 11.88, 11.17], [4.2, 4.92, 11.32], [3.58, 8.74, 11.34], [1.05, 1.7, 11.52], [1.8, 3.17, 11.81], [4.44, 10.4, 11.68], [2.76, 13.33, 11.84], [0.29, 6.14, 11.84], [4.41, 1.82, 12.1], [1.92, 9.17, 12.02], [1.09, 10.6, 12.2], [3.56, 3.47, 12.21], [4.23, 7.39, 12.4], [1.71, 0.42, 12.42], [1.29, 5.69, 13.11], [3.79, 12.87, 13.26], [1.33, 11.1, 13.8], [3.75, 4.02, 13.96], [4.17, 9.29, 14.65], [1.77, 2.32, 14.66], [1.1, 6.25, 14.86], [3.55, 13.37, 14.87], [4.29, 0.61, 15.12], [1.93, 7.86, 15.19], [0.26, 10.71, 15.24], [2.74, 3.58, 15.24], [1.93, 13.56, 15.29], [4.29, 6.55, 15.37], [3.55, 8.05, 15.62], [1.1, 0.92, 15.63], [1.77, 4.84, 15.82], [4.17, 12.13, 15.84], [3.75, 3.14, 16.53], [1.33, 10.32, 16.68], [3.79, 8.55, 17.22], [1.29, 1.47, 17.38], [1.71, 6.74, 18.07], [4.23, 14.02, 18.08], [3.56, 3.69, 18.27], [1.09, 10.81, 18.28], [1.83, 12.32, 18.54], [4.39, 5.3, 18.61], [2.73, 8.16, 18.66], [0.28, 1.03, 18.66], [4.39, 11.01, 18.71], [1.83, 3.99, 18.78], [1.09, 5.5, 19.04], [3.56, 12.62, 19.05], [4.23, 2.29, 19.24], [1.71, 9.57, 19.25], [1.29, 0.58, 19.94], [3.79, 7.76, 20.1], [1.33, 6.0, 20.64], [3.75, 13.17, 20.79], [4.17, 4.19, 21.48], [1.77, 11.47, 21.5], [1.15, 1.19, 21.65], [3.56, 8.24, 21.69], [4.27, 9.73, 22.04], [1.96, 2.73, 22.27], [0.23, 5.63, 22.02], [2.73, 12.73, 22.03], [1.93, 8.43, 22.11], [4.34, 1.5, 22.18], [3.61, 2.98, 22.55], [1.11, 10.03, 22.38], [1.86, 14.03, 22.68], [4.19, 7.04, 22.69], [3.74, 12.18, 23.29], [1.34, 5.27, 23.47], [3.86, 3.46, 24.16], [1.38, 10.66, 24.13], [1.88, 1.96, 26.09], [4.29, 9.15, 25.29], [3.82, 13.1, 24.81], [1.45, 5.99, 24.97], [2.33, 7.41, 25.02], [4.83, 0.38, 24.61], [3.48, 3.38, 26.03], [0.44, 10.4, 25.47], [0.04, 6.23, 25.94], [2.27, 13.37, 25.75], [1.2, 0.47, 25.69], [3.67, 7.67, 26.36], [4.65, 11.9, 25.98], [2.13, 4.85, 26.07], [1.43, 10.3, 26.86], [0.41, 0.09, 27.19], [1.04, 5.35, 38.95], [3.5, 7.13, 38.63], [3.51, 5.34, 36.27], [1.05, 7.12, 36.48], [1.05, 5.34, 33.73], [3.51, 7.12, 33.73], [3.51, 5.34, 31.12], [1.04, 6.97, 30.79], [0.99, 5.36, 28.02], [3.51, 7.22, 28.85], [1.04, 8.91, 38.95], [3.5, 10.69, 38.63], [3.51, 8.9, 36.27], [1.05, 10.69, 36.48], [1.05, 8.9, 33.73], [3.51, 10.68, 33.73], [3.53, 8.86, 31.29], [1.09, 10.74, 30.97], [1.11, 8.94, 28.58], [3.59, 10.74, 29.11], [1.04, 12.47, 38.95], [3.5, 14.26, 38.63], [3.51, 12.47, 36.27], [1.05, 14.25, 36.48], [1.05, 12.47, 33.73], [3.51, 14.25, 33.73], [3.51, 12.49, 31.28], [0.97, 14.26, 30.99], [1.07, 12.37, 28.02], [3.41, 14.2, 29.1], [1.04, 1.78, 38.95], [3.5, 3.56, 38.63], [3.51, 1.78, 36.27], [1.05, 3.56, 36.48], [1.05, 1.77, 33.73], [3.51, 3.55, 33.73], [3.5, 1.87, 31.22], [1.05, 3.71, 30.75], [1.07, 1.79, 28.45], [3.58, 3.54, 28.75]], "relaxed_positions_A": [[4.35, 3.03, 7.33], [3.5, 9.54, 7.13], [4.26, 0.21, 7.87], [1.82, 7.43, 7.83], [1.28, 11.44, 9.15], [3.61, 4.11, 8.44], [4.35, 5.61, 8.47], [2.09, 12.9, 8.44], [4.75, 1.78, 8.68], [2.76, 8.75, 8.32], [1.97, 4.44, 8.31], [4.47, 11.76, 8.76], [3.69, 13.23, 8.85], [1.18, 6.07, 8.79], [1.65, 9.73, 9.26], [3.79, 2.99, 9.75], [3.76, 8.21, 9.63], [1.17, 1.3, 9.86], [3.82, 13.8, 10.45], [1.32, 6.55, 10.57], [1.69, 11.88, 11.17], [4.2, 4.92, 11.32], [3.58, 8.74, 11.34], [1.05, 1.7, 11.52], [1.8, 3.17, 11.81], [4.44, 10.4, 11.68], [2.76, 13.33, 11.84], [0.29, 6.14, 11.84], [4.41, 1.82, 12.1], [1.92, 9.17, 12.02], [1.09, 10.6, 12.2], [3.56, 3.47, 12.21], [4.23, 7.39, 12.4], [1.71, 0.42, 12.42], [1.29, 5.69, 13.11], [3.79, 12.87, 13.26], [1.33, 11.1, 13.8], [3.75, 4.02, 13.96], [4.17, 9.29, 14.65], [1.77, 2.32, 14.66], [1.1, 6.25, 14.86], [3.55, 13.37, 14.87], [4.29, 0.61, 15.12], [1.93, 7.86, 15.19], [0.26, 10.71, 15.24], [2.74, 3.58, 15.24], [1.93, 13.56, 15.29], [4.29, 6.55, 15.37], [3.55, 8.05, 15.62], [1.1, 0.92, 15.63], [1.77, 4.84, 15.82], [4.17, 12.13, 15.84], [3.75, 3.14, 16.53], [1.33, 10.32, 16.68], [3.79, 8.55, 17.22], [1.29, 1.47, 17.38], [1.71, 6.74, 18.07], [4.23, 14.02, 18.08], [3.56, 3.69, 18.27], [1.09, 10.81, 18.28], [1.83, 12.32, 18.54], [4.39, 5.3, 18.61], [2.73, 8.16, 18.66], [0.28, 1.03, 18.66], [4.39, 11.01, 18.71], [1.83, 3.99, 18.78], [1.09, 5.5, 19.04], [3.56, 12.62, 19.05], [4.23, 2.29, 19.24], [1.71, 9.57, 19.25], [1.29, 0.58, 19.94], [3.79, 7.76, 20.1], [1.33, 6.0, 20.64], [3.75, 13.17, 20.79], [4.17, 4.19, 21.48], [1.77, 11.47, 21.5], [1.12, 1.17, 21.68], [3.56, 8.24, 21.7], [4.3, 9.73, 22.01], [1.95, 2.74, 22.12], [0.25, 5.6, 22.05], [2.75, 12.72, 22.05], [1.93, 8.45, 22.06], [4.32, 1.5, 22.17], [3.58, 2.98, 22.56], [1.12, 10.04, 22.42], [1.83, 14.01, 22.66], [4.18, 7.02, 22.67], [3.75, 12.17, 23.29], [1.41, 5.39, 23.45], [3.74, 3.42, 24.16], [1.44, 10.68, 24.13], [1.57, 3.18, 27.16], [4.47, 9.05, 25.21], [3.72, 12.95, 24.93], [1.55, 6.21, 24.9], [2.33, 7.69, 24.92], [4.68, 0.21, 24.78], [3.39, 3.47, 26.17], [0.53, 10.34, 25.48], [0.15, 6.29, 25.91], [2.08, 13.13, 25.71], [1.28, 0.54, 25.5], [3.69, 7.69, 26.32], [4.61, 11.75, 26.03], [2.46, 5.27, 25.98], [1.52, 10.27, 26.88], [0.72, 0.27, 27.2], [1.11, 5.34, 38.78], [3.57, 7.13, 38.45], [3.57, 5.34, 36.09], [1.11, 7.12, 36.31], [1.11, 5.34, 33.55], [3.58, 7.12, 33.55], [3.57, 5.35, 31.05], [1.11, 6.92, 30.68], [1.07, 5.15, 27.75], [3.56, 7.2, 28.78], [1.11, 8.91, 38.78], [3.57, 10.69, 38.45], [3.57, 8.9, 36.09], [1.11, 10.69, 36.31], [1.11, 8.9, 33.55], [3.58, 10.68, 33.55], [3.61, 8.84, 31.14], [1.15, 10.59, 31.14], [1.21, 8.95, 28.59], [3.7, 10.85, 28.99], [1.11, 12.47, 38.78], [3.57, 14.25, 38.45], [3.57, 12.47, 36.09], [1.11, 14.25, 36.31], [1.11, 12.46, 33.55], [3.58, 14.25, 33.55], [3.56, 12.45, 31.18], [1.08, 14.28, 31.22], [1.19, 12.46, 27.75], [3.51, 14.03, 28.98], [1.11, 1.78, 38.78], [3.57, 3.56, 38.45], [3.57, 1.78, 36.09], [1.11, 3.56, 36.31], [1.11, 1.77, 33.55], [3.58, 3.55, 33.55], [3.57, 1.78, 31.13], [1.1, 3.52, 31.23], [1.11, 1.79, 28.6], [3.75, 3.63, 28.86]], "largest_force_eV_per_A": 0.037}, "notes_on_the_results": {"warnings": ["The joined cell has rearranged, moving an atom of O in GaAsO₄ by 2.7 Å, and another search could end elsewhere.", "The crystals have begun to react or mix, and the values include that. These atoms have lost at least half of their shortest bonds to their own crystal, and are bonded to the other: 1 O of GaAsO₄ (from As to Tm).", "Alone, the slab of GaAsO₄ has rearranged, moving an atom of O by 1.8 Å. Its bare levels are that slab's, and the work is measured against it.", "The method joins the film to the table's slab again only where under 0.5 J/m² of work is left, so this joined cell is the search's own, and may not be the lowest. A lower one would have a higher work, and could have another line-up and dipole.", "The comparison with measurements had each search's own bare slabs and joined cell, so it doesn't test a work that is found this way."], "why_null": "Values of work_of_separation_J_per_m2 that aren't known to be sound are left out."}, "run_times": ["structure search with the learned potential PET-MAD and D3 (148 atoms): 672 s on 16 vCPUs (AMD EPYC).", "r²SCAN+rVV10 potentials and edges of a bulk crystal in our DFT code (18 atoms): 16 s on 16 vCPUs (AMD EPYC).", "HSE06 band edges of a bulk crystal in our DFT code (18 atoms): 16 s on 16 vCPUs (AMD EPYC).", "r²SCAN+rVV10 relaxation of a slab in our DFT code, 3 runs (40 to 148 atoms): 84 to 799 s each on 16 vCPUs (Intel Xeon).", "r²SCAN+rVV10 single point of a slab in our DFT code, 3 runs (40 to 148 atoms): 33 to 676 s each on 16 vCPUs (AMD EPYC, Intel Xeon).", "r²SCAN+rVV10 single point of the table's slab in our DFT code (108 atoms): 86 s on 16 vCPUs (AMD EPYC).", "HSE06 band edges of GaAsO₄, at listed points and over the zone, in our DFT code (18 atoms): 21 s on 16 vCPUs (AMD EPYC)."]}